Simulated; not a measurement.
{"material": "P4₂/mnm MoO₂(100) on P2/c ZnWO₄(010)", "family": "metals on semiconductors and insulators", "design": {"substrate": "ZnWO4", "film": "MoO2 P4_2/mnm", "fit": 1}, "method": "One abrupt interface between two stoichiometric slabs in vacuum, at 0 K, with the film strained to the substrate. Indices are on the axes of each space group's standard setting. Each crystal was relaxed beforehand in r²SCAN+rVV10 in VASP. The learned potential PET-MAD ranked its faces and endings, and with D3 chose the arrangement, and but for magnetic metals and some other magnets set the film's thinning and inner displacements and each slab's far face, which DFT holds as they are. r²SCAN+rVV10 in our DFT code (PAW, 480 eV, dipole correction) relaxed up to 6 Å on each side of the interface, and the same atoms of each slab alone, for up to three pairs of endings. The values are those of the pair with the highest work of separation less the cost of its two cuts, which is the potential's less what the bare slabs gain in DFT. Band edges are those of the unstrained bulk crystals in HSE06, plus any spin–orbit shift from r²SCAN in VASP, lined up by the atoms' potentials in each slab's middle, and followed to the interface along any field there.", "check_against_measurements": {"summary": "The barriers were compared with published measurements on 249 pairs, whatever face was measured and with a pair's two barriers related by its measured gap, and were 0.45 eV off for electrons and 0.53 for holes (root mean square), with the largest misses on wide gaps. Their differences between two substrates under one metal beat predicting none, though for electrons only narrowly without the gaps of over 5 eV, but those between two metals on one substrate didn't: they were 0.44 eV off against 0.38, though 70% of those measured at 0.2 eV or more had the right sign. The works were compared with those of 62 pairs, mostly from liquid drops on ceramics or glass and then raised by 28% (the median by which the solid metals' calculated surface energies exceed their liquids' measured surface tensions), and were 0.76 J/m² too high on average, most of all on nitrides, SiC and diamond, and their differences were worse than predicting none (1.04 against 0.54 J/m²). The dipole is unchecked. Where two metals' barriers were calculated to differ by 0.65 eV or more, the measured difference was typically a third of that, so a ranking of metals is the calculation's, and may not hold in real contacts. The 25 electron barriers that were calculated at 0.6 eV or less, with 1.5 eV or more for holes, were 0.5 eV too low on average. About a fifth of the library was added after this comparison: most of its magnets, ordered alloys and semimetals, every crystal of over 24 atoms, and those with Pr, Nd or a noble gas. Eleven electron barriers with those metals, seven of them Cr's, were then 0.77 eV off, or 0.43 without Cr on BN, which was 2.2 eV too low. Three more were stopped unfinished.", "properties": {"electron barrier": {"bar": "missed, with an error in a change of substrate of 0.63 eV, against a bar of 0.40 and 1.31 for predicting no change", "least_change_taken_as_resolved": "0.65 eV"}, "hole barrier": {"bar": "missed, with an error in a change of substrate of 0.80 eV, against a bar of 0.40 and 1.71 for predicting no change", "least_change_taken_as_resolved": "0.8 eV"}}, "failed": {"a barrier's change between two metals on one substrate": "an error of 0.44 eV, against a bar of 0.40 and 0.38 for predicting no change", "work of separation": "an error in a change of 1.04 J/m², against a bar of 0.45 and 0.54 for predicting no change"}}, "known_limit": "Against measurements of liquid metals on crystals with a gap, this method's works of separation did worse than predicting no change. They are those of ideal, clean faces, and can be many times the measured ones, above all on diamond, SiC and nitrides.", "warnings": ["MoO₂ is taken to have no magnetic order, and so has no spin here, whether or not r²SCAN would give it a moment.", "Nothing tests how far the two crystals would react in time, or whether this interface could be grown. Other faces, endings or oxygen contents can give very different values."], "caution": "Some of these results are doubtful; see the notes after them.", "substrate": {"formula": "ZnWO4", "space_group": "P2/c", "lattice_lengths_A": [4.661, 5.689, 4.908], "face": "(010)", "cells_in_the_ending": 1, "outer_planes_before_relaxing": "O₂, Zn at 0.3 Å, W at 1.1 Å, O₂ at 1.6 Å", "on_the_relaxed_bare_face": "each element's outermost atom lies at a depth of 0.0 Å for O, 0.5 Å for Zn and 1.1 Å for W", "hse06_gap_eV": 4.35, "r2scan_rvv10_gap_without_spin_orbit_coupling_eV": 3.26, "spin_orbit_coupling_included": true, "bare_ionisation_energy_eV": 8.18, "bare_electron_affinity_eV": 3.83}, "film": {"formula": "MoO2", "space_group": "P4_2/mnm", "lattice_lengths_A": [4.912, 4.912, 2.706], "face": "(100)", "cells_in_the_ending": 1, "outer_planes_before_relaxing": "O, Mo at 1.1 Å, O at 2.1 Å, O at 2.5 Å", "on_the_relaxed_bare_face": "each element's outermost atom lies at a depth of 0.0 Å for O and 1.3 Å for Mo", "note": "The lattice lengths are the unstrained crystal's, and the bare levels the strained film's.", "bare_work_function_eV": 5.69}, "fit": "5 cells of MoO₂(100) on 3 of ZnWO₄(010), with [010] along [001], in 68.6 Å² and 219 atoms; the film is strained by +3.4% and −0.1% in the plane and −1.8% along its normal", "values": {"electron_barrier_eV": 0.67, "hole_barrier_eV": 3.67, "work_of_separation_J_per_m2": 0.9, "shortest_distance_across_A": 1.87, "interface_dipole_eV": 1.18}, "standard_errors": {}, "definitions": {"electron_barrier_eV": "The substrate's conduction edge less the Fermi level.", "hole_barrier_eV": "The Fermi level less the substrate's valence edge.", "work_of_separation_J_per_m2": "The energy to part the interface into two relaxed slabs, with the film still strained.", "shortest_distance_across_A": "The shortest distance between an atom of the substrate and one of the film.", "interface_dipole_eV": "How far joining raises the film's levels against the substrate's, from where a common vacuum level puts them."}, "search": ["the learned potential PET-MAD, with D3's dispersion, relaxed 32 placings, and has a work of separation of 0.74 J/m² for this one", "ZnWO₄ ends, before relaxing and in one cell of its face, in O₂, Zn at 0.3 Å, W at 1.1 Å, O₂ at 1.6 Å", "MoO₂ ends, before relaxing and in one cell of its face, in O, Mo at 1.1 Å, O at 2.1 Å, O at 2.5 Å"], "other_endings": [], "bonding": "shortest distance across 1.87 Å (O–Zn, the film's atom first); contacts within 1.17 times their covalent radii and 0.7 Å of both atoms' shortest: O–Zn 4.4 per nm² at 1.87–2.16 Å, Mo–O 5.8 per nm² at 2.11–2.42 Å", "structure": {"cell_A": [[0.041, 4.908, 0.0], [-13.983, 0.0, 0.0], [0.0, 0.0, 48.0]], "symbols": "O O Zn W O O O O W Zn O O O O Zn W O O O O W Zn O O O O Zn W O O O O W Zn O O O O Zn W O O O O W Zn O O O O Zn W O O O O W Zn O O O O Zn W O O O O W Zn O O O O Zn W O O O O W Zn O O O O Zn W O O O O W Zn O O O O Zn W O O O O W Zn O O O O Zn W O O O O W Zn O O O O Zn W O O O O W Zn O O O O Zn W O O O O W Zn O O O Mo O O Mo O O Mo O O Mo O O Mo O O Mo O O Mo O O Mo O O Mo O O Mo O O Mo O O Mo O O Mo O O Mo O O Mo O O Mo O O Mo O O Mo O O Mo O O Mo O O Mo O O Mo O O Mo O O Mo O O Mo O", "substrate_atoms": 144, "positions_from_the_learned_potential_A": [[-8.09, 4.59, 6.75], [-5.84, 2.78, 6.75], [-9.32, 1.24, 7.29], [-6.97, 3.69, 7.8], [-8.01, 2.19, 8.33], [-5.96, 0.28, 8.33], [-5.96, 2.75, 9.5], [-7.97, 4.62, 9.5], [-6.98, 1.23, 9.97], [-4.63, 3.68, 10.72], [-5.79, 0.47, 11.07], [-8.18, 1.98, 11.07], [-8.15, 4.43, 12.45], [-5.77, 2.93, 12.45], [-9.31, 1.23, 12.77], [-6.96, 3.68, 13.56], [-7.99, 2.14, 14.0], [-5.97, 0.32, 14.0], [-5.95, 2.77, 15.2], [-7.97, 4.59, 15.2], [-6.98, 1.23, 15.64], [-4.63, 3.68, 16.43], [-5.79, 0.48, 16.75], [-8.17, 1.98, 16.75], [-8.15, 4.43, 18.14], [-5.77, 2.93, 18.14], [-9.31, 1.23, 18.46], [-6.96, 3.68, 19.25], [-7.99, 2.14, 19.69], [-5.97, 0.32, 19.69], [-5.95, 2.77, 20.89], [-7.97, 4.59, 20.89], [-6.98, 1.23, 21.33], [-4.63, 3.68, 22.12], [-5.79, 0.48, 22.44], [-8.17, 1.98, 22.44], [-8.13, 4.44, 23.85], [-5.77, 2.9, 23.86], [-9.32, 1.24, 24.08], [-6.97, 3.66, 24.94], [-7.99, 2.12, 25.4], [-5.95, 0.26, 25.45], [-6.0, 2.75, 26.6], [-7.96, 4.54, 26.62], [-7.03, 1.21, 27.06], [-4.75, 3.84, 27.5], [-5.81, 0.69, 28.3], [-8.24, 1.81, 28.15], [-3.43, 4.59, 6.75], [-1.18, 2.78, 6.75], [-4.66, 1.24, 7.29], [-2.31, 3.69, 7.8], [-3.35, 2.19, 8.33], [-1.3, 0.28, 8.33], [-1.3, 2.75, 9.5], [-3.31, 4.62, 9.5], [-2.32, 1.23, 9.97], [0.03, 3.68, 10.72], [-1.13, 0.47, 11.07], [-3.51, 1.98, 11.07], [-3.49, 4.43, 12.45], [-1.11, 2.93, 12.45], [-4.65, 1.23, 12.77], [-2.3, 3.68, 13.56], [-3.33, 2.14, 14.0], [-1.31, 0.32, 14.0], [-1.29, 2.77, 15.2], [-3.31, 4.59, 15.2], [-2.32, 1.23, 15.64], [0.03, 3.68, 16.43], [-1.13, 0.48, 16.75], [-3.51, 1.98, 16.75], [-3.49, 4.43, 18.14], [-1.11, 2.93, 18.14], [-4.65, 1.23, 18.46], [-2.3, 3.68, 19.25], [-3.33, 2.14, 19.69], [-1.31, 0.32, 19.69], [-1.29, 2.77, 20.89], [-3.31, 4.59, 20.89], [-2.32, 1.23, 21.33], [0.03, 3.68, 22.12], [-1.13, 0.48, 22.44], [-3.51, 1.98, 22.44], [-3.53, 4.4, 23.84], [-1.13, 2.91, 23.89], [-4.64, 1.21, 24.14], [-2.34, 3.67, 24.95], [-3.38, 2.14, 25.49], [-1.35, 0.3, 25.35], [-1.41, 2.82, 26.7], [-3.31, 4.6, 26.55], [-2.24, 1.17, 27.08], [-13.87, 3.68, 27.58], [-0.85, 0.47, 27.88], [-3.16, 1.25, 28.64], [-12.75, 4.59, 6.75], [-10.5, 2.78, 6.75], [0.0, 1.24, 7.29], [-11.63, 3.69, 7.8], [-12.67, 2.19, 8.33], [-10.62, 0.28, 8.33], [-10.62, 2.75, 9.5], [-12.63, 4.62, 9.5], [-11.64, 1.23, 9.97], [-9.29, 3.68, 10.72], [-10.45, 0.47, 11.07], [-12.84, 1.98, 11.07], [-12.81, 4.43, 12.45], [-10.43, 2.93, 12.45], [-13.97, 1.23, 12.77], [-11.62, 3.68, 13.56], [-12.65, 2.14, 14.0], [-10.64, 0.32, 14.0], [-10.62, 2.77, 15.2], [-12.63, 4.59, 15.2], [-11.64, 1.23, 15.64], [-9.29, 3.68, 16.43], [-10.45, 0.48, 16.75], [-12.83, 1.98, 16.75], [-12.81, 4.43, 18.14], [-10.43, 2.93, 18.14], [-13.97, 1.23, 18.46], [-11.62, 3.68, 19.25], [-12.65, 2.14, 19.69], [-10.64, 0.32, 19.69], [-10.62, 2.77, 20.89], [-12.63, 4.59, 20.89], [-11.64, 1.23, 21.33], [-9.29, 3.68, 22.12], [-10.45, 0.48, 22.44], [-12.83, 1.98, 22.44], [-12.79, 4.46, 23.79], [-10.38, 2.97, 23.81], [0.01, 1.22, 24.09], [-11.59, 3.73, 24.89], [-12.63, 2.2, 25.31], [-10.58, 0.35, 25.39], [-10.58, 2.8, 26.56], [-12.56, 4.63, 26.49], [-11.66, 1.31, 26.99], [-9.2, 3.53, 27.74], [-10.78, 0.7, 28.44], [-12.91, 2.06, 27.94], [-12.89, 0.15, 41.25], [-11.45, 4.87, 39.95], [-12.85, 3.73, 39.1], [-11.47, 1.36, 38.72], [-12.87, 2.38, 37.57], [-11.47, 3.45, 36.59], [-12.88, 0.98, 36.27], [-11.45, 4.85, 35.2], [-12.83, 3.78, 34.19], [-11.49, 1.26, 33.84], [-12.71, 2.4, 32.78], [-11.43, 3.58, 31.75], [-12.84, 1.04, 31.25], [-11.15, 4.85, 30.32], [-12.89, 4.19, 29.44], [-1.71, 0.15, 41.25], [-0.26, 4.87, 39.95], [-1.66, 3.73, 39.1], [-0.29, 1.36, 38.72], [-1.68, 2.38, 37.57], [-0.28, 3.45, 36.59], [-1.7, 0.98, 36.27], [-0.26, 4.85, 35.2], [-1.67, 3.77, 34.16], [-0.29, 1.38, 33.71], [-1.83, 2.41, 32.8], [-0.24, 3.45, 31.89], [-1.66, 1.06, 31.23], [-0.26, 4.72, 30.57], [-1.63, 3.94, 29.66], [-4.5, 0.15, 41.25], [-3.06, 4.87, 39.95], [-4.46, 3.73, 39.1], [-3.08, 1.36, 38.72], [-4.48, 2.38, 37.57], [-3.08, 3.45, 36.59], [-4.49, 0.98, 36.27], [-3.06, 4.85, 35.2], [-4.46, 3.79, 34.22], [-3.08, 1.31, 33.8], [-4.48, 2.47, 32.79], [-3.13, 3.6, 31.78], [-4.53, 1.17, 31.29], [-3.28, 4.9, 30.31], [-4.43, 3.64, 29.35], [-7.3, 0.15, 41.25], [-5.86, 4.87, 39.95], [-7.26, 3.73, 39.1], [-5.88, 1.36, 38.72], [-7.28, 2.38, 37.57], [-5.88, 3.45, 36.59], [-7.29, 0.98, 36.27], [-5.85, 4.85, 35.2], [-7.24, 3.78, 34.17], [-5.87, 1.3, 33.82], [-7.12, 2.39, 32.8], [-5.84, 3.59, 31.74], [-7.26, 1.05, 31.28], [-5.72, 4.86, 30.32], [-7.38, 4.11, 29.46], [-10.1, 0.15, 41.25], [-8.65, 4.87, 39.95], [-10.05, 3.73, 39.1], [-8.68, 1.36, 38.72], [-10.07, 2.38, 37.57], [-8.67, 3.45, 36.59], [-10.09, 0.98, 36.27], [-8.65, 4.85, 35.2], [-10.07, 3.78, 34.22], [-8.65, 1.39, 33.76], [-10.23, 2.42, 32.87], [-8.69, 3.45, 31.97], [-10.04, 1.14, 31.35], [-8.71, 4.69, 30.64], [-9.9, 3.54, 29.53]], "relaxed_positions_A": [[-8.09, 4.59, 6.75], [-5.84, 2.78, 6.75], [-9.32, 1.24, 7.29], [-6.97, 3.69, 7.8], [-8.01, 2.19, 8.33], [-5.96, 0.28, 8.33], [-5.96, 2.75, 9.5], [-7.97, 4.62, 9.5], [-6.98, 1.23, 9.97], [-4.63, 3.68, 10.72], [-5.79, 0.47, 11.07], [-8.18, 1.98, 11.07], [-8.15, 4.43, 12.45], [-5.77, 2.93, 12.45], [-9.31, 1.23, 12.77], [-6.96, 3.68, 13.56], [-7.99, 2.14, 14.0], [-5.97, 0.32, 14.0], [-5.95, 2.77, 15.2], [-7.97, 4.59, 15.2], [-6.98, 1.23, 15.64], [-4.63, 3.68, 16.43], [-5.79, 0.48, 16.75], [-8.17, 1.98, 16.75], [-8.15, 4.43, 18.14], [-5.77, 2.93, 18.14], [-9.31, 1.23, 18.46], [-6.96, 3.68, 19.25], [-7.99, 2.14, 19.69], [-5.97, 0.32, 19.69], [-5.95, 2.77, 20.89], [-7.97, 4.59, 20.89], [-6.98, 1.23, 21.33], [-4.63, 3.68, 22.12], [-5.79, 0.48, 22.44], [-8.17, 1.98, 22.44], [-8.13, 4.45, 23.81], [-5.75, 2.9, 23.83], [-9.32, 1.24, 24.11], [-6.97, 3.66, 24.91], [-7.99, 2.12, 25.35], [-5.95, 0.25, 25.43], [-6.02, 2.75, 26.56], [-7.99, 4.54, 26.56], [-7.05, 1.2, 27.03], [-4.75, 3.77, 27.53], [-5.84, 0.67, 28.26], [-8.28, 1.82, 28.09], [-3.43, 4.59, 6.75], [-1.18, 2.78, 6.75], [-4.66, 1.24, 7.29], [-2.31, 3.69, 7.8], [-3.35, 2.19, 8.33], [-1.3, 0.28, 8.33], [-1.3, 2.75, 9.5], [-3.31, 4.62, 9.5], [-2.32, 1.23, 9.97], [0.03, 3.68, 10.72], [-1.13, 0.47, 11.07], [-3.51, 1.98, 11.07], [-3.49, 4.43, 12.45], [-1.11, 2.93, 12.45], [-4.65, 1.23, 12.77], [-2.3, 3.68, 13.56], [-3.33, 2.14, 14.0], [-1.31, 0.32, 14.0], [-1.29, 2.77, 15.2], [-3.31, 4.59, 15.2], [-2.32, 1.23, 15.64], [0.03, 3.68, 16.43], [-1.13, 0.48, 16.75], [-3.51, 1.98, 16.75], [-3.49, 4.43, 18.14], [-1.11, 2.93, 18.14], [-4.65, 1.23, 18.46], [-2.3, 3.68, 19.25], [-3.33, 2.14, 19.69], [-1.31, 0.32, 19.69], [-1.29, 2.77, 20.89], [-3.31, 4.59, 20.89], [-2.32, 1.23, 21.33], [0.03, 3.68, 22.12], [-1.13, 0.48, 22.44], [-3.51, 1.98, 22.44], [-3.49, 4.42, 23.88], [-1.13, 2.89, 23.91], [-4.64, 1.22, 24.21], [-2.33, 3.65, 25.0], [-3.37, 2.13, 25.54], [-1.31, 0.26, 25.46], [-1.4, 2.79, 26.73], [-3.3, 4.58, 26.61], [-2.24, 1.15, 27.17], [-13.86, 3.71, 27.56], [-0.86, 0.49, 28.09], [-3.23, 1.27, 28.65], [-12.75, 4.59, 6.75], [-10.5, 2.78, 6.75], [0.0, 1.24, 7.29], [-11.63, 3.69, 7.8], [-12.67, 2.19, 8.33], [-10.62, 0.28, 8.33], [-10.62, 2.75, 9.5], [-12.63, 4.62, 9.5], [-11.64, 1.23, 9.97], [-9.29, 3.68, 10.72], [-10.45, 0.47, 11.07], [-12.84, 1.98, 11.07], [-12.81, 4.43, 12.45], [-10.43, 2.93, 12.45], [-13.97, 1.23, 12.77], [-11.62, 3.68, 13.56], [-12.65, 2.14, 14.0], [-10.64, 0.32, 14.0], [-10.62, 2.77, 15.2], [-12.63, 4.59, 15.2], [-11.64, 1.23, 15.64], [-9.29, 3.68, 16.43], [-10.45, 0.48, 16.75], [-12.83, 1.98, 16.75], [-12.81, 4.43, 18.14], [-10.43, 2.93, 18.14], [-13.97, 1.23, 18.46], [-11.62, 3.68, 19.25], [-12.65, 2.14, 19.69], [-10.64, 0.32, 19.69], [-10.62, 2.77, 20.89], [-12.63, 4.59, 20.89], [-11.64, 1.23, 21.33], [-9.29, 3.68, 22.12], [-10.45, 0.48, 22.44], [-12.83, 1.98, 22.44], [-12.8, 4.47, 23.77], [-10.4, 2.97, 23.79], [-0.0, 1.21, 24.17], [-11.6, 3.74, 24.88], [-12.64, 2.22, 25.29], [-10.59, 0.36, 25.37], [-10.58, 2.82, 26.53], [-12.58, 4.65, 26.47], [-11.64, 1.32, 26.98], [-9.2, 3.57, 27.79], [-10.77, 0.69, 28.4], [-12.91, 2.07, 27.91], [-13.04, 0.14, 41.23], [-11.59, 4.87, 39.93], [-12.99, 3.72, 39.08], [-11.62, 1.35, 38.71], [-13.01, 2.38, 37.56], [-11.61, 3.44, 36.58], [-13.03, 0.98, 36.25], [-11.59, 4.85, 35.18], [-12.97, 3.77, 34.17], [-11.64, 1.28, 33.82], [-12.86, 2.38, 32.7], [-11.55, 3.61, 31.76], [-12.91, 1.07, 31.19], [-11.26, 4.88, 30.32], [-12.96, 4.11, 29.48], [-1.85, 0.14, 41.23], [-0.41, 4.87, 39.93], [-1.81, 3.72, 39.08], [-0.43, 1.35, 38.71], [-1.83, 2.38, 37.56], [-0.43, 3.44, 36.58], [-1.84, 0.98, 36.25], [-0.41, 4.85, 35.18], [-1.8, 3.75, 34.16], [-0.45, 1.34, 33.73], [-1.84, 2.41, 32.76], [-0.38, 3.48, 31.82], [-1.78, 1.01, 31.22], [-0.46, 4.68, 30.37], [-1.85, 3.78, 29.64], [-4.65, 0.14, 41.23], [-3.21, 4.87, 39.93], [-4.6, 3.72, 39.08], [-3.23, 1.35, 38.71], [-4.62, 2.38, 37.56], [-3.22, 3.44, 36.58], [-4.64, 0.98, 36.25], [-3.2, 4.85, 35.18], [-4.62, 3.78, 34.19], [-3.2, 1.34, 33.76], [-4.75, 2.46, 32.77], [-3.28, 3.52, 31.83], [-4.66, 1.16, 31.32], [-3.43, 4.84, 30.37], [-4.6, 3.58, 29.38], [-7.44, 0.14, 41.23], [-6.0, 4.87, 39.93], [-7.4, 3.72, 39.08], [-6.02, 1.35, 38.71], [-7.42, 2.38, 37.56], [-6.02, 3.44, 36.58], [-7.43, 0.98, 36.25], [-6.0, 4.85, 35.18], [-7.37, 3.77, 34.18], [-6.02, 1.29, 33.82], [-7.25, 2.39, 32.76], [-6.01, 3.61, 31.73], [-7.36, 1.07, 31.24], [-5.84, 4.87, 30.3], [-7.53, 4.12, 29.42], [-10.24, 0.14, 41.23], [-8.8, 4.87, 39.93], [-10.2, 3.72, 39.08], [-8.82, 1.35, 38.71], [-10.22, 2.38, 37.56], [-8.82, 3.44, 36.58], [-10.23, 0.98, 36.25], [-8.79, 4.85, 35.18], [-10.21, 3.77, 34.21], [-8.79, 1.38, 33.76], [-10.37, 2.43, 32.84], [-8.82, 3.46, 31.97], [-10.15, 1.14, 31.39], [-8.86, 4.7, 30.62], [-10.03, 3.52, 29.54]], "largest_force_eV_per_A": 0.032}, "notes_on_the_results": {"warnings": ["The crystals have begun to react or mix, and the values include that. These atoms have lost at least half of their shortest bonds to their own crystal, and are bonded to the other: 1 O of ZnWO₄ (from Zn to Mo)."]}, "run_times": ["structure search with the learned potential PET-MAD and D3 (219 atoms): 606 s on 16 vCPUs (AMD EPYC).", "r²SCAN+rVV10 potentials and edges of a bulk crystal in our DFT code (12 atoms): 11 s on 16 vCPUs (Intel Xeon).", "HSE06 band edges of a bulk crystal in our DFT code (12 atoms): 9 s on 16 vCPUs (AMD EPYC).", "r²SCAN+rVV10 relaxation of a slab in our DFT code, 5 runs (75 to 219 atoms): 113 to 3,900 s each on 16 vCPUs (AMD EPYC, Intel Xeon).", "r²SCAN+rVV10 single point of a slab in our DFT code (219 atoms): 555 s on 60 vCPUs (Intel Xeon).", "r²SCAN+rVV10 single point of a slab in our DFT code, 2 runs (75 to 144 atoms): 56 to 127 s each on 16 vCPUs (AMD EPYC)."]}